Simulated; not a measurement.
{"formula": "Cu3MgCr8Se16", "space_group": "R3m", "property": "magnetic ground state among collinear orders", "method": {"name": "r²SCAN", "program": "dft", "known_error": "On metals of V to Ni other than oxides and halides in our tests, it told rightly whether a magnet has a net moment or is an antiferromagnet in 82 of 96, made strong magnets' net moments 14% too large on average, and gave moments to 13 of 22 that have no magnetic order. Its competing phases and elements may have used any of our builds. Put on one zero, their energies agreed within 0.13 meV per atom in nine of ten, but about one magnetic run in fifty ended in another state."}, "notes": ["The moments are spins alone, and a site's is that within a sphere whose radius is about 0.4 of its atom's shortest bond.", "A label such as Cu1 counts that element's sites, in the structure's order.", "The polarisation is averaged over about 0.1 eV.", "Moments that are too large can reverse the polarisation's sign, as they do in iron.", "In our tests r²SCAN made most magnetic metals' net moments too large, a few by over half. A weak moment can be several times too large, and even a large one may not be real.", "Without a U, r²SCAN can turn an insulating sulfide or selenide with moments into a metal, as r²SCAN did GaV₄S₈ in our tests, though most such metals had no gap in HSE06 either."], "caution": "Some of these results are doubtful; see the notes after them.", "values": {"magnetic_order": "ferromagnetic", "kind_of_order_is_decided_in_this_method": true, "net_moment_μB_per_formula_unit": 21.6, "magnetisation_T": 0.44, "site_moments_μB": {"Cu1": -0.16, "Cu2": -0.19, "Cu3": -0.17, "Cr1": 2.89, "Cr2": 2.9, "Cr3": 2.88, "Cr4": 2.88, "Se1": -0.16, "Se2": -0.14, "Se3": -0.13, "Se4": -0.16, "Se5": -0.13, "Se6": -0.17, "Se7": -0.15, "Se8": -0.15}, "spin_polarisation_at_fermi_level_percent": 61, "list_of_orders": [{"order": "parallel spins", "energy_meV_per_magnetic_atom": 0}, {"order": "spins opposed in none of the Cr2–Cr3 pairs at 3.65 Å, none of the Cr2–Cr4 pairs at 3.66 Å, none of the Cr1–Cr3 pairs at 3.71 Å and all of the Cr1–Cr4 pairs at 3.77 Å", "energy_meV_per_magnetic_atom": 16.2}, {"order": "spins opposed in none of the Cr2–Cr3 pairs at 3.65 Å, none of the Cr2–Cr4 pairs at 3.66 Å, all of the Cr1–Cr3 pairs at 3.71 Å and none of the Cr1–Cr4 pairs at 3.77 Å", "energy_meV_per_magnetic_atom": 16.2}, {"order": "spins opposed in all of the Cr2–Cr3 pairs at 3.65 Å, none of the Cr2–Cr4 pairs at 3.66 Å, none of the Cr1–Cr3 pairs at 3.71 Å and none of the Cr1–Cr4 pairs at 3.77 Å", "energy_meV_per_magnetic_atom": 25}]}, "structure": {"cell": {"a": 7.402, "c": 36.234}, "sites": [["Cu", "3a", 0, 0, 0], ["Cu", "3a", 0, 0, 0.1248], ["Cu", "3a", 0, 0, 0.5003], ["Mg", "3a", 0, 0, 0.6257], ["Cr", "3a", 0, 0, 0.3132], ["Cr", "3a", 0, 0, 0.8121], ["Cr", "9b", 0.1652, 0.8348, 0.3973], ["Cr", "9b", 0.1658, 0.8342, 0.8942], ["Se", "3a", 0, 0, 0.1901], ["Se", "3a", 0, 0, 0.4346], ["Se", "3a", 0, 0, 0.6949], ["Se", "3a", 0, 0, 0.9332], ["Se", "9b", 0.1506, 0.8494, 0.2681], ["Se", "9b", 0.1577, 0.8423, 0.7701], ["Se", "9b", 0.1768, 0.8232, 0.0227], ["Se", "9b", 0.1763, 0.8237, 0.5213]], "relaxed_in": "r²SCAN", "starting_structure": "a guess, made by putting other elements into another crystal's structure, and relaxing or resizing it with learned potentials"}, "ground_state": {"method": "r²SCAN", "program": "dft", "energy_above_hull_meV_per_atom": 9}, "notes_on_the_results": {"notes": ["By their coarse meshes of k-points, the list's energies can be several meV off.", "This is the lowest state found from 21 collinear starts. The list's distances and energies, per Cr, are from rougher runs with fewer k-points, on the structure relaxed from parallel spins. With the two compared states relaxed and with the full k-points, the best other state of short period (spins opposed in all of the Cr2–Cr3 pairs at 3.65 Å, all of Cr2–Cr4 at 3.66 Å, none of Cr1–Cr3 at 3.71 Å and none of Cr1–Cr4 at 3.77 Å) lies 24 meV per Cr higher. An order that turns over less often, as with two layers up and two down, or unevenly, as with one spin in four, lies closer to parallel spins, at +15.3 meV per Cr with the full k-points, but isn't counted as the best other state. At least one more order whose period is longer than the shortest in its direction lies closer too, and isn't counted either. The list leaves out further states, from +25 up.", "The ground state's Fermi level lies about 0.5 eV below a gap of about 0.6 eV, with 3 holes between them for every 28 atoms. It isn't a half-metal: the minority spin has a gap of 1.04 eV, but the Fermi level lies 0.25 eV below it."]}}